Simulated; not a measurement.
{"what": "One Ar atom of 35 eV hits a rearranged form of amorphous Si₃N₄ with F and NH, along the normal, as an ion from a plasma would", "aimed_at": "a point 0.1 Å from the middle of the widest gap between the top atoms", "series": "Other records change one of the energy, the projectile, the angle, the aim and the surface.", "method": "Born–Oppenheimer dynamics on r²SCAN forces from plane-wave PAW DFT in VASP, at a cutoff of 400 eV, with the PAW files Si_GW, N_GW_new, H_GW, F_GW_new and Ar_GW, the Γ point, Gaussian smearing of 0.08 eV and no dipole correction. Our script moved the atoms by velocity Verlet, with a varying time step. The slab was relaxed in r²SCAN, to forces of 0.02 eV/Å, and starts at rest, with no thermal or zero-point motion. The Ar arrives as a neutral atom with 35 eV far from the surface, and stands for an ion that has been neutralised on its way in. The atoms at the slab's back are on weak springs, with friction and a mass of at least 16 daltons, so that they take up the shock as a deep solid would. Atoms over 6.1 Å to the side of the first contact have a weaker friction, which takes up what would have spread sideways, unless the projectile has touched them or they're off their sites. Spin-polarised states are tried as atoms come loose. They're also tried every 70 steps while a bond is broken. If a trial's state is lower, and the atom or group that gains the moment is loose, that gets the difference back as motion, having been pulled back by too high a state. Otherwise the difference is lost. Whatever comes clear of the slab is taken out of the cell, and its energy is corrected for the rest of its way by calculating it and the slab apart. The run ends 60 fs after the last atom had 1 eV or was on its way out, or at a limit of time or steps. It goes on for up to 510 fs after the hardest collision while a halogen, or a projectile heavier than He, is driven in and most of the energy is potential, since it may then rebound. If a bond has changed, an atom other than H is over 2 Å from its place, or the slab has gained or lost an atom, it's then relaxed with its back held, which is a sudden quench.", "surface": "The slab was cut from a glass that learned NEP potentials quenched from the melt, and that r²SCAN+rVV10 relaxed to zero stress. Its lower part is held, and the cut bonds there are capped with H. The learned PET-MAD-S 1.6 annealed both the glass and the slab's top, and r²SCAN+rVV10 then chose among several forms. This is one patch of 1.2 nm² of one glass, whose sites differ from each other and from other patches'. Its top has tetrahedra that share an edge, which may be unusually reactive. All that, and any count in its name, describes the surface as it was first made. A further search with nothing added, on learned potentials and then in DFT, found a rearranged form, which is the start here. Its energy against the first, in eV a cell, is -0.44 in r²SCAN+rVV10, -0.82 in RPBE and -0.46 in rev-vdW-DF2. Back bonds broken: 2 Si–N. New ones: 2 Si–N. Pairs of tetrahedra that share an edge, which may be unusually reactive: 6, against 5 at first. A real surface needn't have this form. For this impact it was repeated sideways, to 2 times the area. The cell is Si₆₂N₈₂F₁₀H₃₆, over 233 Å², and 8.8 Å thick. Here only 54 atoms count as its back, and the rest are free.", "known_errors": "This is one trajectory, and no yield or mean. The first collision changes smoothly with the aim and the energy, but what leaves and what damage stays can change wholly with a shift of a few tenths of an Å, as a real surface's vibrations would bring. The surface is undamaged, where one under a plasma is soon disordered. The electrons stay in their ground state, so an ion's neutralisation energy and any heating of the electrons are left out. Along the part of its path that lies no more than 1 Å outside the slab, Lindhard and Scharff's formula puts the projectile's loss to them at 2.5 eV (7% of its energy), which is only a rough guide for so slow an atom, and ignores the slab's gap, which should lessen it. The usual cells' sizes and frictions were tested with the learned potential NEP89 and a ZBL repulsion, on 780 impacts of Ar at 25 to 75 eV on 13 surfaces, against cells of about 800 to 1,500 atoms, which for the amorphous ones were wider but no deeper. The projectile's fate was the same in 97%, and the energy that it kept differed by a mean 0.4% of the impact's. Where either cell lost an atom off its top, both lost as many in about 70%. The counts of broken bonds differed by 28% of their mean. This sort of impact hasn't been checked against measurements.", "depths": "Depths count down from the host's top, which is the highest atom of its own elements in the slab at rest, outside any loose molecule, and are negative above that. Bonds are judged by distance.", "first_atoms_near_the_line_of_flight_in_r²SCAN": [{"atom": "H", "depth_Å": 1.72, "off_the_line_by_Å": 0.24, "bonded_to": "1 N", "its_shortest_bond_Å": 1.02, "Bader_charge_e": 0.54}, {"atom": "N", "depth_Å": 2.53, "off_the_line_by_Å": 0.37, "bonded_to": "2 Si and 1 H", "its_shortest_bond_Å": 1.02, "Bader_charge_e": -2.07}, {"atom": "Si", "depth_Å": 2.44, "off_the_line_by_Å": 1.99, "bonded_to": "4 N", "its_shortest_bond_Å": 1.68, "Bader_charge_e": 3.1}, {"atom": "Si", "depth_Å": 3.28, "off_the_line_by_Å": 1.63, "bonded_to": "4 N", "its_shortest_bond_Å": 1.69, "Bader_charge_e": 3.09}], "outcome_in_r²SCAN": "The Ar is reflected, and keeps 3.00 eV (8.6% of its energy). Nothing else leaves within 287 fs. The impact reaches the slab's back, so the slab wasn't relaxed.", "the_trajectory_in_r²SCAN": {"fs": 287, "steps": 321, "the_projectile's_greatest_depth_Å": 3.07, "its_closest_approaches_Å": {"F": 2.5, "H": 1.44, "N": 1.69, "Si": 2.25}, "falls_to_a_lower_electronic_state": ["0.20 eV at 52 fs"], "what_came_clear": [{"what": "Ar", "through": "the top", "clear_after_fs": 228, "kinetic_energy_far_away_eV": 3.0, "degrees_from_the_normal": 22, "turned_by_degrees": 158, "cost_of_the_rest_of_its_way_when_taken_out_eV": 0.02}], "greatest_kinetic_energy_of_one_of_the_slab's_atoms_eV": {"Si": {"in_the_trajectory": 1.1, "from_a_head-on_collision_of_two_free_atoms": 33.94}, "N": {"in_the_trajectory": 12.39, "from_a_head-on_collision_of_two_free_atoms": 26.91}, "F": {"in_the_trajectory": 0.23, "from_a_head-on_collision_of_two_free_atoms": 30.58}, "H": {"in_the_trajectory": 4.65, "from_a_head-on_collision_of_two_free_atoms": 3.36}}, "where_the_energy_is_at_the_end_eV": {"the_motion_of_all_that_left": 3.0, "the_motion_of_all_that_stayed": 5.37, "potential_energy": 12.61, "taken_up_by_friction": 13.94, "lost_in_changes_of_electronic_state": 0.2, "lost_by_the_total's_error": -0.12}, "some_steps": {"columns": ["fs", "the projectile's depth, Å", "its kinetic energy, eV", "its nearest atom, Å", "the slab's kinetic energy, eV", "the potential energy, eV"], "rows": [[1.0, -1.22, 35.05, "H 2.95", 0.0, -0.05], [6.0, -0.57, 34.97, "H 2.30", 0.0, 0.03], [11.0, 0.08, 33.83, "H 1.70", 0.04, 1.11], [16.0, 0.69, 27.71, "H 1.45", 1.76, 5.51], [21.5, 1.25, 15.73, "N 1.69", 8.13, 11.12], [22.5, 1.34, 13.72, "N 1.70", 9.84, 11.42], [32.4, 1.95, 6.24, "Si 2.29", 13.92, 14.83], [44.7, 2.49, 5.02, "N 2.43", 10.37, 19.43], [80.7, 3.03, 0.96, "Si 2.27", 9.64, 21.03], [142.8, 1.41, 2.43, "H 2.14", 6.81, 17.74], [193.9, -0.38, 2.98, "F 2.74", 6.23, 15.19], [227.1, -1.56, 3.02, "F 3.60", 5.54, 14.63], [267.6, null, null, null, 5.11, 13.6]]}}, "the_hardest_collision": {"about": "The step with the greatest force on the projectile, before anything had left. Its potential energy counts from the slab at rest and the projectile far away, and is a single point in each method on r²SCAN's structures.", "fs": 21.5, "depth_Å": 1.25, "nearest_atom": "N", "distance_Å": 1.69, "r²SCAN_force_eV_per_Å": 25.2, "the_projectile's_kinetic_energy_eV": 15.73, "potential_energy_eV": {"r²SCAN": 11.12, "r²SCAN+rVV10": 10.92, "PBEsol": 10.34, "RPBE": 11.41}, "the_methods'_spread": "1.07 eV, which is 3% of the impact's energy"}, "starting_structure": {"about": "36 atoms at and beneath the first contact, relaxed in r²SCAN. All places are in Cartesian Å, with x and y from the aim, and z from the host's top. The line of flight crosses x = y = 0 at z = -0.82.", "cell": [[-10.136, 10.854, 0.0], [-11.321, -10.854, 0.0], [0.0, 0.0, 22.8]], "r²SCAN_gap_on_these_k-points_eV": 4.48, "atoms": ["F 0.50 -3.67 0.61", "F -3.69 1.07 -0.33", "F 1.72 3.30 -0.37", "H 2.73 -3.18 -0.58", "F 3.74 -0.81 -0.72", "Si -3.80 -2.45 -0.82", "Si 0.56 -3.83 -0.97", "H 3.58 1.31 -0.99", "N 2.22 -3.65 -1.32", "N -2.83 -1.16 -1.51", "Si 2.83 3.46 -1.52", "H 0.22 0.11 -1.72", "N -0.57 -2.75 -1.73", "N 3.59 1.97 -1.76", "Si -3.56 0.39 -1.78", "Si -1.63 -4.07 -1.86", "N -1.96 4.20 -1.93", "Si 4.51 -1.15 -2.09", "Si -0.26 4.19 -2.41", "Si -1.37 -1.44 -2.44", "N -0.35 -0.11 -2.53", "N -2.65 1.51 -2.77", "N 0.04 2.49 -2.86", "Si 2.72 -3.38 -2.95", "Si -3.04 3.24 -2.96", "N 2.13 3.85 -3.03", "N 3.17 -1.68 -3.13", "Si -1.04 1.26 -3.28", "N 1.39 -3.95 -3.86", "Si 1.45 2.42 -3.90", "N -1.98 -1.59 -4.09", "N 2.29 0.93 -4.27", "Si 2.56 -0.78 -4.49", "N -1.15 1.04 -5.01", "Si -2.14 -0.39 -5.32", "N 1.35 -1.65 -5.34"]}, "run_times": ["r²SCAN relaxation in VASP, 2 runs (190 atoms): 3,212 to 3,741 s each on 32 vCPUs (AMD EPYC, Intel Xeon).", "single points of a free atom or molecule in VASP, in several spin states (r²SCAN) (1 atoms): 32 s on 16 vCPUs (AMD EPYC).", "a leg of a r²SCAN trajectory in VASP, 4 runs (191 atoms): 7,078 to 7,335 s each on 32 vCPUs (AMD EPYC, Intel Xeon).", "single points in VASP (r²SCAN, r²SCAN+rVV10, PBEsol, RPBE), 2 runs (190 to 191 atoms): 456 to 563 s each on 32 vCPUs (Intel Xeon).", "single points of a free atom or molecule in VASP, in several spin states (r²SCAN, r²SCAN+rVV10, PBEsol, RPBE) (1 atoms): 54 s on 16 vCPUs (AMD EPYC).", "r²SCAN single point in VASP, with Bader's charges by critic2 (190 atoms): 361 s on 32 vCPUs (AMD EPYC)."]}